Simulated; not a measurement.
{"formula": "CuNb4S8", "space_group": "P6_3/mmc", "property": "orbital make-up of the electronic states", "method": {"name": "r²SCAN, with Löwdin's projections of the states", "program": "our DFT code", "known_error": "In our tests on 61 crystals, our DFT code and VASP agreed within 0.05 eV on a centre and 1 point on a share nine times in ten, but another choice of orbitals often changes a share by 10 to 60% of itself, and typically moves a centre by 0.1 eV, or by 0.3 for an early metal's d and 0.7 for a metal's p."}, "notes": ["Our DFT code projects the states on free atoms' orbitals, made orthogonal by Löwdin's method, and our own script averages over energy, so counts and shares are approximate.", "A shell's centre is the mean energy of the middle 80% of its filled states, over all its element's atoms, and its marks are the means around their 10% and 90% points. Its count includes its share of the bonds, so a formally empty shell has one too.", "Energies are from the Fermi level, and states are counted down to −12 eV, or −17 for Nb 4d and S 3p. A shell may have gaps between its marks, so its centre is a mean and needn't be a level. Weight in a distant band can pull a mark far out, and the centre too.", "Densities of states are of both spins, and are converged to about 5%, except beside narrow peaks and in dips. Those at the Fermi level are averaged over about 0.1 eV, so beside a steep edge they take in its tail.", "The rest of the states lies in shells that aren't named, such as most elements' outer s, or in no orbital, as between the atoms. Most metals' empty p shells aren't projected on, so their neighbours' counts and shares take in part of that weight."], "caution": "The crystal's structure or ground state is in some doubt; see the notes after the results.", "values": {"filled_shells": {"Cu 3d": {"electrons_per_atom": 9.6, "centre_eV": -2.4, "lower_mark_eV": -4.2, "upper_mark_eV": -1.0}, "Nb 4d": {"electrons_per_atom": 4.1, "centre_eV": null, "lower_mark_eV": null, "upper_mark_eV": -0.3}, "S 3p": {"electrons_per_atom": 4.4, "centre_eV": -3.5, "lower_mark_eV": -5.5, "upper_mark_eV": -1.4}}, "states_at_the_fermi_level_per_eV_per_atom": 0.54, "mean_states_per_eV_per_atom_in_ranges_from_the_fermi_level": {"−1.5 to 0 eV": 0.54, "−0.3 to 0 eV": 0.67, "0 to 0.3 eV": 0.33, "0 to 1.5 eV": 0.15}, "shares_at_the_fermi_level_percent": {"Nb 4d": 62, "S 3p": 25, "Cu 3d": 7, "the rest": 6}, "states_at_the_fermi_level_per_eV_per_atom_of_its_element": {"Cu 3d": 0.46, "Nb 4d": 1.1, "S 3p": 0.22}}, "structure": {"cell": {"a": 6.711, "c": 12.16}, "sites": [["Cu", "2a", 0, 0, 0], ["Nb", "2b", 0, 0, 0.25], ["Nb", "6h", 0.4929, 0.9858, 0.25], ["S", "4f", "1/3", "2/3", 0.1179], ["S", "12k", 0.1684, 0.3368, 0.6236]], "relaxed_in": "r²SCAN", "starting_structure": "a guess, made by putting other elements into another crystal's structure, and relaxing or resizing it with learned potentials"}, "ground_state": {"method": "r²SCAN", "program": "our DFT code", "energy_above_hull_meV_per_atom": 12, "magnetic_order": "none", "kind_of_order_is_decided_in_this_method": false}, "notes_on_the_results": {"notes": ["Part of Nb 4d lies far down, among the s bands, which pull its lower mark down to −9.1 eV, and can pull its centre too, which comes out at −3.08 eV, so neither is given as a value.", "Within 1.5 eV of the Fermi level the density of states, per eV and atom and averaged over about 0.1 eV, is highest (1.05) at −0.30 eV. It stays above half of that from −0.47 to −0.12 eV. Within 1.5 eV of the Fermi level it is lowest (0.000) at the upper end of that range.", "The remaining notes are on the crystal's structure and ground state.", "The crystal lies 12 meV per atom above another structure of this formula, one from our own calculations in space group P1.", "The magnetic order is undecided, since the lowest states are too close to rank with confidence."]}, "run_times": {"this_property": ["Our DFT code, r²SCAN single point with density of states (26 atoms, 108 k-points, 864-point k-mesh for the density of states): 43 s on 16 vCPUs (AMD EPYC)."]}}